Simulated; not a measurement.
{"series": "Adsorption of MoF6 on bare oxides", "what_changes": "the oxide", "about": "These values are gathered from the members' own records, and the series may have further members that aren't given here. A pair of members is compared in the methods that have both. The methods disagree on it if two put it in opposite orders, each by more than any stated margin, and it's otherwise too close to tell if one is within that margin. Signs are counted likewise. A percentage is null where the mean size is within the margin. Agreement between methods doesn't show that they're right.", "quantities": [{"quantity": "adsorption energy, in eV", "methods_and_checks": ["Plane-wave PAW DFT, with one adsorbate in a periodic slab's cell. A learned potential proposed the poses, r²SCAN+rVV10 relaxed the best, and the other functionals took its lowest structure, which they relaxed again on metals and left as it was elsewhere, so another form may be lower in them. Each value is for the lowest structure found in which the adsorbate stays whole, counted from the clean slab and the free adsorbate, and is negative for binding. A member that reacted in every start, or in effect in its lowest structure, is missing. Reactions weren't searched for and no barrier was calculated, so a member with no remark on a lower product may be only metastable too. Members can also differ in their cell, as each one's coverage shows, and unlike surfaces in their slab's thickness and in how fully they're ended."], "members": [{"member": "bare MgO(100)", "note": "0.7 per nm²; Mo bonded to the surface's O at 1.92 Å, with 1 Mg–O bond of the slab opened; its class is unchecked against measurements", "r²SCAN+rVV10": -2.39, "rev-vdW-DF2": -1.86, "RPBE-D3": -1.88, "HSE06-D3": -2.36, "ωB97M-V": -2.2}, {"member": "bare α-Al₂O₃(0001)", "note": "0.7 per nm²; Mo bonded to the surface's O at 1.83 Å, with 1 Mo–F bond much stretched, with 1 Al–O bond of the slab opened; the search also met a lower product of a reaction, at -4.06 eV in r²SCAN+rVV10; its class is unchecked against measurements; its own record has a doubt", "r²SCAN+rVV10": -2.32, "rev-vdW-DF2": -2.02, "RPBE-D3": -1.96, "HSE06-D3": -2.11, "ωB97M-V": -2.19}, {"member": "bare anatase TiO₂(101)", "note": "0.9 per nm²; Mo bonded to the surface's O at 2.07 Å; the search also met a lower product of a reaction, at -2.15 eV in r²SCAN+rVV10; its class is unchecked against measurements", "r²SCAN+rVV10": -0.65, "rev-vdW-DF2": -0.25, "RPBE-D3": -0.05, "HSE06-D3": -0.46, "ωB97M-V": -0.53}, {"member": "bare Cu₂O(111)", "note": "0.8 per nm²; Mo bonded to the surface's O at 1.96 Å, with 3 Mo–F bonds much stretched; counted from a metastable form of the clean slab; its class is unchecked against measurements; its own record has a doubt", "r²SCAN+rVV10": -2.28, "rev-vdW-DF2": -1.49, "RPBE-D3": -1.6, "HSE06-D3": -2.11}, {"member": "bare wurtzite ZnO(10-10)", "note": "0.7 per nm²; Mo bonded to the surface's O at 1.80 Å, with 1 Zn–O bond of the slab opened; the search also met a lower product of a reaction, at -2.94 eV in r²SCAN+rVV10; its class is unchecked against measurements", "r²SCAN+rVV10": -2.34, "rev-vdW-DF2": -1.72, "RPBE-D3": -1.79, "HSE06-D3": -2.17, "ωB97M-V": -2.38}, {"member": "bare β-Ga₂O₃(010)", "note": "0.7 per nm²; Mo bonded to the surface's O at 1.73 Å, with 1 Mo–F bond much stretched, with 2 Ga–O bonds of the slab opened; counted from a metastable form of the clean slab; the search also met a lower product of a reaction, at -5.08 eV in r²SCAN+rVV10; its class is unchecked against measurements; its own record has a doubt", "r²SCAN+rVV10": -3.11, "rev-vdW-DF2": -2.32, "RPBE-D3": -2.02, "HSE06-D3": -2.97, "ωB97M-V": -3.14}, {"member": "bare bixbyite Y₂O₃(111)", "note": "0.5 per nm²; Mo bonded to the surface's O at 1.81 Å; the search also met a lower product of a reaction, at -3.77 eV in r²SCAN+rVV10; its class is unchecked against measurements", "r²SCAN+rVV10": -3.32, "rev-vdW-DF2": -2.84, "RPBE-D3": -2.64, "HSE06-D3": -3.3, "ωB97M-V": -3.33}, {"member": "bare α-MoO₃(010)", "note": "0.8 per nm²; no bond to the surface; its class is unchecked against measurements", "r²SCAN+rVV10": -0.4, "rev-vdW-DF2": -0.23, "RPBE-D3": -0.28, "HSE06-D3": -0.36, "ωB97M-V": -0.37}, {"member": "bare bixbyite In₂O₃(111)", "note": "0.6 per nm²; Mo bonded to the surface's O at 1.82 Å, with 1 Mo–F bond much stretched, with 1 In–O bond of the slab opened; the search also met a lower product of a reaction, at -3.91 eV in r²SCAN+rVV10; its class is unchecked against measurements; its own record has a doubt", "r²SCAN+rVV10": -2.13, "rev-vdW-DF2": -1.43, "RPBE-D3": -1.17, "HSE06-D3": -2.1, "ωB97M-V": -2.21}, {"member": "bare rutile SnO₂(110)", "note": "0.8 per nm²; F bonded to the surface's Sn at 2.33 Å; the search also met a lower product of a reaction, at -2.45 eV in r²SCAN+rVV10; its class is unchecked against measurements; its own record has a doubt", "r²SCAN+rVV10": -1.04, "rev-vdW-DF2": -0.68, "RPBE-D3": -0.59, "HSE06-D3": -0.87}, {"member": "bare hexagonal La₂O₃(0001)", "note": "0.8 per nm²; Mo bonded to the surface's O at 1.74 Å, with 1 Mo–F bond much stretched, with 1 La–O bond of the slab opened; the search also met a lower product of a reaction, at -4.04 eV in r²SCAN+rVV10; its class is unchecked against measurements; its own record has a doubt", "r²SCAN+rVV10": -3.05, "rev-vdW-DF2": -2.49, "RPBE-D3": -2.19, "HSE06-D3": -3.13, "ωB97M-V": -3.13}, {"member": "bare monoclinic HfO₂(-111)", "note": "0.8 per nm²; Mo bonded to the surface's O at 1.84 Å; the search also met a lower product of a reaction, at -3.42 eV in r²SCAN+rVV10; its class is unchecked against measurements", "r²SCAN+rVV10": -2.81, "rev-vdW-DF2": -2.1, "RPBE-D3": -1.64, "HSE06-D3": -2.67, "ωB97M-V": -2.73}, {"member": "bare monoclinic WO₃(001)", "note": "0.9 per nm²; F bonded to the surface's W at 2.40 Å; its class is unchecked against measurements", "r²SCAN+rVV10": -0.7, "rev-vdW-DF2": -0.46, "RPBE-D3": -0.51, "HSE06-D3": -0.68, "ωB97M-V": -0.65}], "agreement": {"margin": 0.05, "all methods": {"on_each_member's_sign": {"agree": 12, "disagree": 0, "too_close_to_tell": 1}, "on_each_pair's_order": {"agree": 64, "disagree": 8, "too_close_to_tell": 6}}, "rev-vdW-DF2 against r²SCAN+rVV10": {"on_each_member's_sign": {"agree": 13, "disagree": 0}, "on_each_pair's_order": {"agree": 71, "disagree": 2, "too_close_to_tell": 5}, "mean_difference": 0.512, "mean_absolute_difference_as_percent_of_the_mean_size": 25.1, "mean_absolute_difference_in_changes_between_members_as_percent_of_their_mean_size": 21.4}, "RPBE-D3 against r²SCAN+rVV10": {"on_each_member's_sign": {"agree": 12, "disagree": 0, "too_close_to_tell": 1}, "on_each_pair's_order": {"agree": 67, "disagree": 6, "too_close_to_tell": 5}, "mean_difference": 0.632, "mean_absolute_difference_as_percent_of_the_mean_size": 31.0, "mean_absolute_difference_in_changes_between_members_as_percent_of_their_mean_size": 33.0}, "HSE06-D3 against r²SCAN+rVV10": {"on_each_member's_sign": {"agree": 13, "disagree": 0}, "on_each_pair's_order": {"agree": 71, "disagree": 1, "too_close_to_tell": 6}, "mean_difference": 0.0962, "mean_absolute_difference_as_percent_of_the_mean_size": 5.3, "mean_absolute_difference_in_changes_between_members_as_percent_of_their_mean_size": 8.8}, "ωB97M-V against r²SCAN+rVV10": {"on_each_member's_sign": {"agree": 11, "disagree": 0}, "on_each_pair's_order": {"agree": 48, "disagree": 0, "too_close_to_tell": 7}, "mean_difference": 0.0327, "mean_absolute_difference_as_percent_of_the_mean_size": 3.6, "mean_absolute_difference_in_changes_between_members_as_percent_of_their_mean_size": 9.0}}}]}